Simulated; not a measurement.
{"property": "segregation of a dopant, solute or vacancy to a planar fault", "host": "TiSi2", "host_structure": "C54", "fault": "stacking fault on (0 0 1), with a shift of 1/4[1 1 0]", "guest": "Sb on a site of Si", "series": ["Guests on sites of Si at the stacking fault on (0 0 1), with a shift of 1/4[1 1 0] in C54 TiSi2"], "definition": "A segregation energy is that of the cell with the guest at a site, less that with it at the reference, 11.8 Å from the fault's middle. A negative one means that the fault binds the guest.", "method": "r²SCAN, with plane waves and PAW, in a fixed periodic cell of 108 sites, in which the faults lie 26 Å apart and the guest 8.2 Å from its images. The learned potential PET-MAD, which knows no charge, relaxed 15 starts, with the guest or its neighbours pushed off each site. r²SCAN relaxed every atom, from each ideal site, keeping each start's symmetry. The plane waves faded out smoothly about a cutoff of 360 eV, with Gaussian smearing of 0.2 eV, and energies are taken to zero width. It was relaxed on 3×3×1 k-points, and its energy is on 9×9×2. The DFT code's search for lower electronic states ran on each final structure, on the coarser mesh, and included magnetic ones. PBEsol and RPBE repeated the main sites as single points on r²SCAN's structures, at 330 and 330 eV. The structures were scaled by 0.996 for PBEsol and 1.011 for RPBE, which brings the pure host to that functional's own volume. There is no spin–orbit coupling, and no vibration or temperature. Neighbours are listed out to 3.07 Å, or to 1.22 times the nearest one's distance if that is more.", "known_errors": "These segregation energies haven't been checked against measurements. Wider or longer cells, or denser k-meshes, moved the energies of ten substitutional solutes in nonmagnetic elemental metals by 0.005 eV (5%) on average, and at most by 0.02. Larger cells weren't tried in compounds. A search with three times the starts and no symmetry changed one of 13 cases drawn at random, none of them an interstitial, by over 0.01 eV. That was Ni in TiN, by 0.06, which can leave its site in several directions. A metal's expansion is an estimate, corrected by the finer mesh's stress and a guessed stiffness, and can differ by 0.05 Å from its relaxed structure's.", "segregation_energy_on_the_site_nearest_the_fault's_middle_eV": {"r2SCAN": -0.155, "PBEsol": -0.142, "RPBE": -0.148}, "agreement": "The methods agree on the sign. They span 0.013, or 9% of their mean size.", "sites": [{"height_ang": 1.06, "segregation_energy_eV": {"r2SCAN": -0.155, "PBEsol": -0.142, "RPBE": -0.148}, "r2SCAN": {"without_the_guest": {"neighbours_ang": "1 Si at 2.511, 1 Si at 2.549, 1 Ti at 2.569, 1 Ti at 2.574, 1 Si at 2.658, 1 Ti at 2.710, 1 Ti at 2.740, 1 Si at 2.751, 1 Ti at 2.804, 1 Si at 2.846", "bader_charge_e": -0.62}, "neighbours_ang": "2 Ti at 2.646, 1 Si at 2.683, 1 Si at 2.704, 1 Ti at 2.749, 1 Ti at 2.768, 1 Si at 2.789, 1 Ti at 2.811, 1 Si at 2.848, 1 Si at 2.913, 1 Si at 3.206", "move_off_the_site_ang": 0.01, "bader_charge_e": -0.59, "segregation_on_the_coarser_mesh_eV": -0.169}}, {"height_ang": 3.21, "segregation_energy_eV": {"r2SCAN": -0.093, "PBEsol": -0.086, "RPBE": -0.089}, "r2SCAN": {"without_the_guest": {"neighbours_ang": "1 Si at 2.511, 1 Si at 2.539, 1 Ti at 2.551, 1 Ti at 2.558, 1 Si at 2.679, 1 Ti at 2.720, 1 Si at 2.749, 1 Ti at 2.759, 1 Ti at 2.775, 1 Si at 2.826", "bader_charge_e": -0.63}, "neighbours_ang": "1 Ti at 2.630, 1 Ti at 2.636, 1 Si at 2.681, 1 Si at 2.699, 1 Ti at 2.750, 1 Ti at 2.777, 1 Si at 2.791, 1 Ti at 2.796, 1 Si at 2.851, 1 Si at 2.901, 1 Si at 3.194", "move_off_the_site_ang": 0.01, "bader_charge_e": -0.6, "segregation_on_the_coarser_mesh_eV": -0.105}}, {"height_ang": 5.35, "segregation_energy_eV": {"r2SCAN": -0.063}, "r2SCAN": {"without_the_guest": {"neighbours_ang": "1 Si at 2.518, 1 Si at 2.539, 1 Ti at 2.554, 1 Ti at 2.562, 1 Si at 2.656, 1 Ti at 2.727, 1 Ti at 2.740, 1 Si at 2.786, 1 Ti at 2.786, 1 Si at 2.812", "bader_charge_e": -0.62}, "neighbours_ang": "1 Ti at 2.634, 1 Ti at 2.639, 1 Si at 2.683, 1 Si at 2.693, 1 Ti at 2.754, 1 Ti at 2.761, 1 Si at 2.767, 1 Ti at 2.808, 1 Si at 2.879, 1 Si at 2.892", "move_off_the_site_ang": 0.01, "bader_charge_e": -0.58, "segregation_on_the_coarser_mesh_eV": -0.067}}, {"height_ang": 9.62, "segregation_energy_eV": {"r2SCAN": 0.004}, "r2SCAN": {"without_the_guest": {"neighbours_ang": "2 Si at 2.521, 2 Ti at 2.546, 1 Si at 2.677, 2 Ti at 2.739, 1 Ti at 2.775, 2 Si at 2.787", "bader_charge_e": -0.62}, "neighbours_ang": "2 Ti at 2.627, 2 Si at 2.682, 2 Ti at 2.758, 1 Si at 2.776, 1 Ti at 2.804, 2 Si at 2.878", "move_off_the_site_ang": 0.01, "bader_charge_e": -0.58, "segregation_on_the_coarser_mesh_eV": 0.003}}, {"height_ang": 11.75, "role": "the reference", "stands_at_eV": 0.0, "r2SCAN": {"without_the_guest": {"neighbours_ang": "2 Si at 2.521, 2 Ti at 2.546, 1 Si at 2.675, 2 Ti at 2.738, 1 Ti at 2.777, 2 Si at 2.789", "bader_charge_e": -0.62}, "neighbours_ang": "2 Ti at 2.627, 2 Si at 2.683, 2 Ti at 2.758, 1 Si at 2.776, 1 Ti at 2.804, 2 Si at 2.878", "move_off_the_site_ang": 0.01, "bader_charge_e": -0.58}}], "relaxation_volume_at_the_reference_from_the_cell's_pressure_r2SCAN_ang3": 9.6, "clean_fault_r2SCAN": {"energy_mJ_per_m2": 186, "expansion_along_the_normal_ang": 0.08, "volume_for_each_site_ang3": 14.01}, "perfect_crystal_r2SCAN": {"space_group": "Fddd (70)", "unstrained_cell_to_which_the_indices_refer": {"a_ang": 8.228, "b_ang": 4.778, "c_ang": 8.523, "alpha": 90.0, "beta": 90.0, "gamma": 90.0}, "bulk_modulus_at_fixed_shape_and_sites_GPa": 151}, "structures_r2SCAN": {"about": "The atoms are those nearest the guest, in Å from it, with z along the fault's normal.", "cell_ang": [[7.115, 4.132, 0.0], [-7.157, 4.132, 0.0], [-1.179, -2.066, 25.653]], "at_a_height_of_1.06_ang": ["Sb 0.000 0.000 0.000", "Ti 1.245 -0.744 2.210", "Ti -1.191 -0.761 -2.238", "Si -1.233 0.712 2.275", "Si 1.334 0.643 -2.262", "Ti -2.389 1.359 0.042", "Ti 2.412 1.358 0.018", "Si 0.034 2.789 0.010", "Ti 0.034 -2.810 0.027", "Si -2.395 -1.540 -0.010", "Si 2.486 -1.518 0.018", "Si 1.172 2.050 2.168", "Si 1.208 -2.072 -2.168", "Si -1.207 2.089 -2.169", "Si -1.205 -2.114 2.174", "Si -3.520 0.593 -2.161", "Ti -3.546 -0.728 2.154", "Ti 1.199 3.398 -2.183", "Si 3.627 0.655 2.164", "Ti 3.600 -0.739 -2.187", "Si 1.269 -3.478 2.167", "Ti 0.015 1.330 -4.311", "Si 1.243 0.676 4.317", "Ti -1.158 -0.728 4.333", "Si 0.077 -1.430 -4.325"], "at_the_reference": ["Sb 0.000 0.000 0.000", "Ti -1.268 0.685 -2.195", "Ti -0.036 -1.440 2.197", "Si -0.086 1.457 2.250", "Si 1.224 -0.792 -2.255", "Ti 2.369 -1.412 -0.016", "Ti -0.053 2.758 0.010", "Si 2.400 1.396 0.000", "Ti -2.425 -1.408 -0.003", "Si -0.070 -2.876 0.016", "Si -2.534 1.368 -0.016", "Si 2.386 -0.008 2.147", "Si 1.175 2.077 -2.152", "Si -2.403 -0.007 2.143", "Si -1.197 -2.082 -2.148", "Ti 3.530 0.669 -2.141", "Si 2.320 -2.791 2.140", "Si -1.273 3.403 -2.145", "Si -2.439 -2.797 2.140", "Si -3.638 -0.728 -2.144", "Ti 1.145 0.657 4.281", "Ti 1.140 0.672 -4.287", "Si -1.250 -0.728 -4.286", "Si -1.257 -0.722 4.287"]}, "run_times": ["r²SCAN relaxation of the perfect crystal, in the DFT code (6 atoms): 77 s on 8 vCPUs (AMD EPYC).", "a search of a boundary's structures on the learned potential PET-MAD (36 atoms): 45 s on 16 vCPUs (AMD EPYC).", "r²SCAN relaxation of a fault, with single points of it and of the perfect crystal, in the DFT code (36 atoms): 435 s on 16 vCPUs (AMD EPYC).", "a search of a guest's sites and forms on the learned potential PET-MAD (108 atoms): 30 s on 16 vCPUs (Intel Xeon).", "r²SCAN runs of the wide cell without a guest, in the DFT code, 2 runs (108 atoms): 136 to 273 s each on 16 vCPUs (AMD EPYC).", "r²SCAN relaxation and single point of a guest at one site, in the DFT code, 5 runs (108 atoms): 383 to 3,383 s each on 16 vCPUs (AMD EPYC, Intel Xeon).", "PBEsol search for the perfect crystal's volume, in the DFT code (6 atoms): 32 s on 8 vCPUs (AMD EPYC).", "PBEsol single points on r²SCAN's structures, in the DFT code, 3 runs (108 atoms): 338 to 943 s each on 16 vCPUs (Intel Xeon).", "RPBE search for the perfect crystal's volume, in the DFT code (6 atoms): 28 s on 8 vCPUs (AMD EPYC).", "RPBE single points on r²SCAN's structures, in the DFT code, 3 runs (108 atoms): 379 to 962 s each on 16 vCPUs (Intel Xeon)."]}